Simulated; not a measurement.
{"property": "how strain changes a point defect's energies", "host": "hexagonal La2O3", "formula": "La2O3", "defect": "F on a site of O", "symbol": "F_O", "method": "Plane-wave PAW DFT, in a supercell of 120 sites with one k-point away from Γ, Gaussian smearing of 0.01 eV and no symmetry, at 0 K and without vibrations, dispersion or spin–orbit coupling. Each charge starts from its own lowest site, structure and spin, which a search of many sites, rebonded shapes and random moves had found in r²SCAN and HSE06, without strain and with an older build. At the charge -1 the start is instead a lower state that another HSE06 run had found. HSE06 relaxed the atoms to 0.005 eV/Å without strain, and to 0.01 at each strain of the series. DD-r²SCAN and r²SCAN each moved the atoms again, without strain. Each method has its own lattice and elastic constants, and its cutoff's middle is 510 eV in HSE06, 570 eV in DD-r²SCAN and 570 eV in r²SCAN. DD-r²SCAN is a dielectric-dependent global hybrid on r²SCAN, whose 22.5% of exact exchange is the inverse of r²SCAN's optical permittivity. Each relaxed cell was searched for lower electronic states. A strained one starts from the unstrained structure and magnetic order, so another form may come lower under strain. Dipoles come from the stress less the perfect supercell's, averaged over the defect's own symmetry. Charged formation energies have Kumagai and Oba's correction, with r²SCAN's static permittivity and its slope in the strain. Their dipoles take the band edge's own slope, in place of the program's estimated offset.", "known_error": "Against measurements, and as a share of their mean size, HSE06 missed the volumes of 12 dopants in Si, Ge, GaAs and diamond by 20% on average, the pressure shifts of 16 levels in Si, Ge, GaAs and InP by 19%, and the traceless dipoles of 6 defects in Si and diamond by 26%, with every clear sign right. Most of those levels' shifts are largely the band's own. No other host was checked, and so no oxide or nitride.", "definitions": "Strain and stress are positive in tension. The conventional cell's a lies along x and its b in the plane of x and y, and tensors are listed as xx, yy, zz, yz, xz and xy. The elastic dipole is minus the formation energy's slope in the strain, with the atoms' chemical potentials fixed. The relaxation volume is that energy's slope in the pressure, where 1 Å³ is 6.24 meV/GPa. It's the crystal's change of volume at a fixed number of sites. An atom's listed neighbours are only its nearest, and may leave out bonds that are over about a tenth longer. A charged defect's values depend on where its electrons go, and have the Fermi level tied to the valence band's top unless they name the conduction band. Where a strain splits either edge, dipoles and slopes take its mean, while the series takes the highest valence state and the lowest conduction one. In this host two valleys of the valence band's top are nearly level, so its slope is a blend of theirs. Under biaxial strain the crystal is a film on the named plane with a free face, and under uniaxial stress a bar along the named direction with free sides, both by linear elasticity. Slopes are for the printed orientation under each equivalent plane or direction. The series takes at each sign the one that lowers the energy most, as if the defect could turn. Each charge is oriented and turned by itself, so the difference of two charges' printed slopes needn't be a level's. The values hold only for the printed form and its copies under the host's symmetry. Any form on an unlike site or along an unlike bond wasn't strained, though it can lie close in energy and have slopes of the other sign.", "notes": ["By the search and further runs it can also take the charge 0, at which it wasn't strained.", "In HSE06 the charge -1 has a carrier that lies among a few La atoms to one side of the defect, so its dipole may depend on the supercell."], "host_crystal": {"space_group": "P-3m1", "a_b_c_Å": {"HSE06": [3.919, 3.919, 6.139], "DD-r²SCAN": [3.923, 3.923, 6.111], "r²SCAN": [3.935, 3.935, 6.127]}, "volume_per_atom_Å3": {"HSE06": 16.33, "DD-r²SCAN": 16.29, "r²SCAN": 16.43}, "bulk_modulus_GPa": {"HSE06": 117, "DD-r²SCAN": 121, "r²SCAN": 116}, "elastic_constants_in_HSE06_GPa": {"C11": 215, "C12": 127, "C13": 83, "C14": 35, "C24": -35, "C33": 138, "C44": 63, "C56": 35, "C66": 44}, "band_gap_eV": {"HSE06": 5.28, "DD-r²SCAN": 6.05, "r²SCAN": 4.23}, "gap_under_pressure_meV_per_GPa": {"HSE06": 5.2, "DD-r²SCAN": 3.0, "r²SCAN": 1.8}, "dipole_to_add_per_unit_charge_for_the_conduction_band_in_HSE06_eV": [3.6, 3.6, -1.3, 0.0, 0.0, 0.0]}, "states": [{"charge": 1, "net_spin_μB": 0, "structure_in_HSE06": {"point_group_within_0.1_Å": "-3m", "in_words": "One F has 6 La at 2.81 Å and 6 O at 3.08 Å, and lies on a site of O, which in the perfect crystal has 6 neighbours at a mean 2.73 Å.", "nearest_atoms_Å": ["F 0.00 0.00 0.00", "La 0.00 -2.34 -1.56", "La 0.00 2.34 1.56", "La 2.03 1.17 -1.55", "La -2.03 1.17 -1.55", "La 2.03 -1.17 1.55", "La -2.03 -1.17 1.55", "O -1.92 -1.11 -2.14", "O 0.00 -2.22 2.14", "O 0.00 2.22 -2.14", "O 1.92 1.11 2.14", "O -1.92 1.11 2.14", "O 1.92 -1.11 -2.14"]}, "Bader_charges_and_volumes_in_HSE06": "F -0.87 e and 14.0 Å³; the perfect host's La +2.13 e and 18.6 Å³; the perfect host's O -1.42 e and 14.8 Å³", "elastic_dipole_eV": {"HSE06": [2.7, 2.7, 1.7, 0.0, 0.0, 0.0], "DD-r²SCAN": [2.4, 2.4, 1.3, 0.0, 0.0, 0.0], "r²SCAN": [1.9, 1.9, 1.8, 0.0, 0.0, 0.0]}, "relaxation_volume_Å3": {"HSE06": 2.8, "DD-r²SCAN": 2.3, "r²SCAN": 2.5}, "relaxation_volume_with_the_Fermi_level_at_the_conduction_band_Å3": {"HSE06": 3.7, "DD-r²SCAN": 2.8, "r²SCAN": 2.8}, "slopes_of_the_formation_energy": {"meV_per_%_of_biaxial_strain": {"(0 0 1)": {"HSE06": -33, "DD-r²SCAN": -32, "r²SCAN": -14}}, "meV_per_%_of_strain_under_uniaxial_stress": {"[1 0 0], [1 1 0], [0 1 0]": {"HSE06": -6, "DD-r²SCAN": -6, "r²SCAN": -3}}}}, {"charge": -1, "net_spin_μB": 0, "structure_in_HSE06": {"point_group_within_0.1_Å": "1", "in_words": "One F has 6 La at 2.76 to 2.94 Å and 6 O at 3.01 to 3.10 Å, and lies on a site of O, which in the perfect crystal has 6 neighbours at a mean 2.73 Å.", "nearest_atoms_Å": ["F 0.00 0.00 0.00", "La 1.98 -1.15 1.54", "La 1.96 1.18 -1.57", "La -0.05 2.37 1.51", "La -2.08 -1.16 1.51", "La 0.00 -2.35 -1.57", "La -2.16 1.14 -1.63", "O -1.85 -1.13 -2.09", "O 1.87 1.12 2.11", "O -0.05 -2.20 2.12", "O 1.89 -1.09 -2.16", "O -1.97 1.13 2.07", "O -0.04 2.25 -2.13"]}, "elastic_dipole_eV": {"HSE06": [10.6, 11.2, 2.6, 0.2, -0.2, 0.2], "DD-r²SCAN": [10.3, 11.0, 1.5, 0.2, -0.1, 0.2], "r²SCAN": [9.8, 10.5, 0.4, 0.2, -0.1, 0.1]}, "relaxation_volume_Å3": {"HSE06": 8.0, "DD-r²SCAN": 6.4, "r²SCAN": 5.5}, "relaxation_volume_with_the_Fermi_level_at_the_conduction_band_Å3": {"HSE06": 7.1, "DD-r²SCAN": 5.9, "r²SCAN": 5.2}, "slopes_of_the_formation_energy": {"meV_per_%_of_biaxial_strain": {"(0 0 1)": {"HSE06": -186, "DD-r²SCAN": -193, "r²SCAN": -198}}, "meV_per_%_of_strain_under_uniaxial_stress": {"[1 0 0]": {"HSE06": -24, "DD-r²SCAN": -30, "r²SCAN": -30}, "[1 1 0]": {"HSE06": -40, "DD-r²SCAN": -44, "r²SCAN": -44}, "[0 1 0]": {"HSE06": -31, "DD-r²SCAN": -37, "r²SCAN": -39}}}}], "levels": [{"transition": "(+1/-1)", "above_the_valence_band_eV": {"HSE06": 4.95, "DD-r²SCAN": 5.49, "r²SCAN": 4.15}, "growth_of_its_distance_from_the_valence_band_meV_per_GPa": {"HSE06": 16, "DD-r²SCAN": 13, "r²SCAN": 9}, "growth_of_its_distance_from_the_conduction_band_meV_per_GPa": {"HSE06": -11, "DD-r²SCAN": -10, "r²SCAN": -7}}], "agreement_of_the_methods": "Each of the defect's volumes and slopes has 3 methods. Of the 11 that aren't close to zero, they agree on every sign, and their range is a median 25% of the largest size. They agree on the order of the charges' volumes.", "series_in_HSE06": {"hydrostatic_pressure": {"volume_change_%": [-1.5, 0.0, 1.5], "pressure_GPa": [1.81, 0.0, -1.7], "band_gap_eV": [5.284, 5.28, 5.272], "charge_+1": {"change_in_formation_energy_meV": [32, 0, -35], "the_same_at_the_conduction_band_meV": [37, 0, -42], "mean_distance_from_F_to_its_6_nearest_La_Å": [2.792, 2.812, 2.832]}, "charge_-1": {"change_in_formation_energy_meV": [78, 0, -89], "mean_distance_from_F_to_its_6_nearest_La_Å": [2.802, 2.822, 2.842]}, "(+1/-1)_above_the_valence_band_eV": [4.976, 4.953, 4.926]}, "biaxial_strain_on_(0 0 1)": {"strain_%": [-2.0, -1.0, 0.0, 1.0, 2.0], "stress_GPa": [-5.24, -2.52, 0.0, 2.3, 4.39], "volume_change_per_unit_strain": 0.79, "band_gap_eV": [5.377, 5.353, 5.28, 5.163, 5.05], "rise_of_the_valence_top_beyond_its_mean_slope_meV": [62, 15, 0, 29, 56], "charge_+1": {"change_in_formation_energy_meV": [125, 47, 0, -5, -13], "the_same_at_the_conduction_band_meV": [222, 120, 0, -121, -243], "mean_distance_from_F_to_its_6_nearest_La_Å": [2.794, 2.803, 2.812, 2.821, 2.83]}, "charge_-1": {"change_in_formation_energy_meV": [298, 167, 0, -214, -431], "mean_distance_from_F_to_its_6_nearest_La_Å": [2.804, 2.813, 2.822, 2.831, 2.84]}, "(+1/-1)_above_the_valence_band_eV": [5.04, 5.014, 4.953, 4.849, 4.745]}, "uniaxial_stress_along_[1 0 0]_unless_another_is_named": {"strain_%": [-1.0, 0.0, 1.0], "stress_GPa": [-0.83, 0.0, 0.81], "volume_change_per_unit_strain": 0.13, "band_gap_eV": [5.257, 5.28, 5.249], "rise_of_the_valence_top_beyond_its_mean_slope_meV": [35, 0, 14], "charge_+1": {"change_in_formation_energy_meV": [42, 0, 10], "the_same_at_the_conduction_band_meV": [19, 0, -21], "mean_distance_from_F_to_its_6_nearest_La_Å": [2.811, 2.812, 2.814]}, "charge_-1": {"direction": ["[1 0 0]", null, "[1 1 0]"], "change_in_formation_energy_meV": [-10, 0, -52], "mean_distance_from_F_to_its_6_nearest_La_Å": [2.821, 2.822, 2.823]}, "(+1/-1)_above_the_valence_band_eV": [4.928, 4.953, 4.923]}}, "run_times": ["HSE06 relaxation and search for lower states of the perfect supercell, in the DFT code (120 atoms): 48 s on one H200.", "HSE06 relaxation and search for lower states, in the DFT code (120 atoms): 33 s on one H200.", "HSE06 relaxations and searches for lower states under strain of the perfect supercell, in the DFT code, 4 runs (120 atoms): 49 to 87 s each on one H200.", "HSE06 relaxations and searches for lower states under strain, in the DFT code (120 atoms): 187 s on one H200.", "HSE06 relaxation and search for lower states, in the DFT code (120 atoms): 33 s on one H100.", "HSE06 relaxations and searches for lower states under strain, in the DFT code (120 atoms): 299 s on one H100.", "DD-r²SCAN relaxation and search for lower states of the perfect supercell, in the DFT code (120 atoms): 39 s on one H200.", "DD-r²SCAN relaxation and search for lower states, in the DFT code (120 atoms): 38 s on one H200.", "DD-r²SCAN relaxation and search for lower states, in the DFT code (120 atoms): 45 s on one H100.", "r²SCAN relaxation and search for lower states of the perfect supercell, in the DFT code (120 atoms): 177 s on 8 vCPUs (AMD EPYC).", "r²SCAN relaxation and search for lower states, in the DFT code, 2 runs (120 atoms): 260 to 586 s each on 8 vCPUs (AMD EPYC, AMD EPYC 9755)."]}